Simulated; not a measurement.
{"material": "Pnnm FeSe₂(001) on P6₃/mmc GaSe(0001)", "family": "junctions of semiconductors and insulators", "design": {"substrate": "GaSe P6_3/mmc", "film": "FeSe2", "fit": 1}, "method": "One abrupt interface between two stoichiometric slabs in vacuum, at 0 K, with the film strained to the substrate. Indices are on the axes of each space group's standard setting. Each crystal was relaxed beforehand in r²SCAN+rVV10 in VASP. The learned potential PET-MAD ranked its faces and endings, and with D3 chose the arrangement, and but for magnetic metals and some other magnets set the film's thinning and inner displacements and each slab's far face, which DFT holds as they are. r²SCAN+rVV10 in our DFT code (PAW, 480 eV, dipole correction) relaxed up to 6 Å on each side of the interface, and the same atoms of each slab alone, for up to three pairs of endings. The values are those of the pair with the highest work of separation less the cost of its two cuts, which is the potential's less what the bare slabs gain in DFT. Band edges are those of the unstrained bulk crystals in HSE06, plus any spin–orbit shift, lined up by the atoms' potentials in each slab's middle, and followed to the interface along any field there. The spin–orbit shifts of GaSe and FeSe₂ are from r²SCAN in VASP.", "check_against_measurements": {"summary": "The valence offsets were compared with published measurements on 103 pairs, whatever face was measured, and the conduction offsets on 40, many of them derived from measured gaps. They were 0.91 and 0.93 eV off (root mean square). Half of the valence offsets were within 0.38 eV, but 19 missed by over 1 eV, and the worst by 3.9 eV. Sorted afterwards, those with a face that is said to be made neutral by a partly filled plane, or with a warning of a field, did no better than predicting no change, and those with a gap of over 6 eV were about 1.2 eV off. The work and the dipole are unchecked. About a fifth of the library was added after this comparison: most of its magnets, ordered alloys and semimetals, every crystal of over 24 atoms, and those with Pr, Nd or a noble gas.", "properties": {"valence offset": {"bar": "missed, with a mean error in a change of 0.92 eV, against a bar of 0.35 and 1.76 for predicting no change", "least_change_taken_as_resolved": "0.95 eV"}, "conduction offset": {"bar": "missed, with a mean error in a change of 0.70 eV, against a bar of 0.35 and 1.42 for predicting no change", "least_change_taken_as_resolved": "0.95 eV"}}}, "warnings": ["Nothing tests how far the two crystals would react in time, or whether this interface could be grown. Other faces, endings or oxygen contents can give very different values."], "caution": "Some of these results are doubtful; see the notes after them.", "substrate": {"formula": "GaSe", "space_group": "P6_3/mmc", "lattice_lengths_A": [3.757, 3.757, 16.024], "face": "(0001)", "cells_in_the_ending": 1, "outer_planes_before_relaxing": "Se, Ga at 1.2 Å", "on_the_relaxed_bare_face": "each element's outermost atom lies at a depth of 0.0 Å for Se and 1.2 Å for Ga", "hse06_gap_eV": 1.79, "r2scan_rvv10_gap_without_spin_orbit_coupling_eV": 1.41, "spin_orbit_coupling_included": true, "bare_ionisation_energy_eV": 5.44, "bare_electron_affinity_eV": 3.64}, "film": {"formula": "FeSe2", "space_group": "Pnnm", "lattice_lengths_A": [4.77, 5.745, 3.572], "face": "(001)", "cells_in_the_ending": 1, "outer_planes_before_relaxing": "FeSe₂, FeSe₂ at 1.8 Å", "on_the_relaxed_bare_face": "each element's outermost atom lies at a depth of 0.0 Å for Se and 0.3 Å for Fe", "note": "The lattice lengths are the unstrained crystal's, and the bare levels the strained film's.", "hse06_gap_eV": 1.55, "r2scan_rvv10_gap_without_spin_orbit_coupling_eV": 0.79, "spin_orbit_coupling_included": true, "bare_ionisation_energy_eV": 5.65, "bare_electron_affinity_eV": 4.1}, "fit": "4 cells of FeSe₂(001) on 9 of GaSe(0001), with [2-10] along [11-20], in 110.0 Å² and 264 atoms; the film is strained by +2.3% and −1.9% in the plane and −0.4% along its normal", "values": {"valence_offset_eV": -0.08, "conduction_offset_eV": -0.32, "work_of_separation_J_per_m2": 0.26, "shortest_distance_across_A": 3.41, "interface_dipole_eV": 0.13, "alignment": "between types I and II, as the two valence edges are nearly level"}, "standard_errors": {}, "definitions": {"valence_offset_eV": "The film's valence edge less the substrate's.", "conduction_offset_eV": "The film's conduction edge less the substrate's.", "work_of_separation_J_per_m2": "The energy to part the interface into two relaxed slabs, with the film still strained.", "shortest_distance_across_A": "The shortest distance between an atom of the substrate and one of the film.", "interface_dipole_eV": "How far joining raises the film's levels against the substrate's, from where a common vacuum level puts them."}, "search": ["the learned potential PET-MAD, with D3's dispersion, relaxed 32 placings, and has a work of separation of 0.32 J/m² for this one", "GaSe ends, before relaxing and in one cell of its face, in Se, Ga at 1.2 Å", "FeSe₂ ends, before relaxing and in one cell of its face, in FeSe₂, FeSe₂ at 1.8 Å"], "other_endings": [], "bonding": "shortest distance across 3.41 Å (Se–Se, the film's atom first); contacts within 1.17 times their covalent radii and 0.7 Å of both atoms' shortest: none", "structure": {"cell_A": [[11.272, 0.0, 0.0], [-5.636, 9.762, 0.0], [0.0, 0.0, 60.48]], "symbols": "Se Ga Ga Se Se Ga Ga Se Se Ga Ga Se Se Ga Ga Se Se Ga Ga Se Se Ga Ga Se Se Ga Ga Se Se Ga Ga Se Se Ga Ga Se Se Ga Ga Se Se Ga Ga Se Se Ga Ga Se Se Ga Ga Se Se Ga Ga Se Se Ga Ga Se Se Ga Ga Se Se Ga Ga Se Se Ga Ga Se Se Ga Ga Se Se Ga Ga Se Se Ga Ga Se Se Ga Ga Se Se Ga Ga Se Se Ga Ga Se Se Ga Ga Se Se Ga Ga Se Se Ga Ga Se Fe Se Se Fe Se Se Fe Se Se Fe Se Se Fe Se Se Fe Se Se Fe Se Se Fe Se Se Fe Se Se Fe Se Se Fe Se Se Fe Se Se Fe Se Se Fe Se Se Fe Se Se Fe Se Se Fe Se Se Fe Se Se Fe Se Se Fe Se Se Fe Se Se Fe Se Se Fe Se Se Fe Se Se Fe Se Se Fe Se Se Fe Se Se Fe Se Se Fe Se Se Fe Se Se Fe Se Se Fe Se Se Fe Se Se Fe Se Se Fe Se Se Fe Se Se Fe Se Se Fe Se Se Fe Se Se Fe Se Se Fe Se Se Fe Se Se Fe Se Se Fe Se Se Fe Se Se Fe Se Se Fe Se Se Fe Se Se Fe Se Se Fe Se Se Fe Se Se Fe Se Se", "substrate_atoms": 108, "positions_from_the_learned_potential_A": [[-0.0, 2.17, 7.55], [1.88, 1.09, 8.72], [1.88, 1.08, 11.16], [0.0, 2.17, 12.32], [1.88, 1.08, 15.58], [0.0, 2.17, 16.74], [0.0, 2.17, 19.17], [1.88, 1.08, 20.33], [0.0, 2.17, 23.59], [1.88, 1.08, 24.75], [1.91, 1.08, 27.19], [0.01, 2.19, 28.29], [-1.88, 5.43, 7.55], [-0.0, 4.34, 8.72], [0.0, 4.34, 11.16], [-1.88, 5.42, 12.32], [0.0, 4.34, 15.58], [-1.88, 5.42, 16.74], [-1.88, 5.42, 19.17], [0.0, 4.34, 20.33], [-1.88, 5.42, 23.59], [0.0, 4.35, 24.74], [0.02, 4.35, 27.16], [-1.87, 5.39, 28.33], [-3.76, 8.68, 7.55], [-1.88, 7.6, 8.72], [-1.88, 7.59, 11.16], [-3.76, 8.68, 12.32], [-1.88, 7.59, 15.58], [-3.76, 8.68, 16.74], [-3.76, 8.68, 19.17], [-1.88, 7.59, 20.33], [-3.76, 8.68, 23.59], [-1.89, 7.59, 24.75], [-1.9, 7.58, 27.2], [-3.76, 8.69, 28.41], [3.76, 2.17, 7.55], [5.63, 1.09, 8.72], [5.64, 1.08, 11.16], [3.76, 2.17, 12.32], [5.64, 1.08, 15.58], [3.76, 2.17, 16.74], [3.76, 2.17, 19.17], [5.64, 1.08, 20.33], [3.76, 2.17, 23.59], [5.64, 1.08, 24.75], [5.64, 1.06, 27.19], [3.78, 2.17, 28.35], [1.88, 5.43, 7.55], [3.76, 4.34, 8.72], [3.76, 4.34, 11.16], [1.88, 5.42, 12.32], [3.76, 4.34, 15.58], [1.88, 5.42, 16.74], [1.88, 5.42, 19.17], [3.76, 4.34, 20.33], [1.88, 5.42, 23.59], [3.76, 4.34, 24.76], [3.77, 4.35, 27.2], [1.89, 5.43, 28.38], [-0.0, 8.68, 7.55], [1.88, 7.6, 8.72], [1.88, 7.59, 11.16], [0.0, 8.68, 12.32], [1.88, 7.59, 15.58], [0.0, 8.68, 16.74], [0.0, 8.68, 19.17], [1.88, 7.59, 20.33], [0.0, 8.68, 23.59], [1.87, 7.59, 24.74], [1.86, 7.58, 27.18], [-0.03, 8.65, 28.34], [7.51, 2.17, 7.55], [9.39, 1.09, 8.72], [9.39, 1.08, 11.16], [7.52, 2.17, 12.32], [9.39, 1.08, 15.58], [7.52, 2.17, 16.74], [7.52, 2.17, 19.17], [9.39, 1.08, 20.33], [7.52, 2.17, 23.59], [9.39, 1.09, 24.74], [9.39, 1.09, 27.16], [7.52, 2.12, 28.39], [5.64, 5.43, 7.55], [7.51, 4.34, 8.72], [7.52, 4.34, 11.16], [5.64, 5.42, 12.32], [7.52, 4.34, 15.58], [5.64, 5.42, 16.74], [5.64, 5.42, 19.17], [7.52, 4.34, 20.33], [5.64, 5.42, 23.59], [7.51, 4.33, 24.76], [7.5, 4.31, 27.22], [5.64, 5.45, 28.37], [3.76, 8.68, 7.55], [5.63, 7.6, 8.72], [5.64, 7.59, 11.16], [3.76, 8.68, 12.32], [5.64, 7.59, 15.58], [3.76, 8.68, 16.74], [3.76, 8.68, 19.17], [5.64, 7.59, 20.33], [3.76, 8.68, 23.59], [5.65, 7.59, 24.75], [5.66, 7.6, 27.19], [3.75, 8.68, 28.28], [-0.26, 3.93, 52.61], [3.79, 8.62, 52.92], [-0.1, 1.68, 52.93], [10.3, 0.27, 51.15], [-4.7, 8.75, 51.08], [8.4, 1.54, 51.08], [-0.26, 3.93, 49.34], [3.82, 8.7, 49.35], [-0.12, 1.6, 49.36], [10.3, 0.27, 47.57], [-4.66, 8.74, 47.57], [8.36, 1.56, 47.57], [-0.27, 3.93, 45.8], [3.82, 8.7, 45.79], [-0.12, 1.6, 45.8], [10.3, 0.27, 44.02], [-4.66, 8.74, 44.02], [8.36, 1.56, 44.02], [-0.27, 3.93, 42.24], [3.82, 8.7, 42.24], [-0.12, 1.6, 42.24], [10.3, 0.27, 40.46], [-4.66, 8.74, 40.46], [8.36, 1.56, 40.46], [-0.27, 3.93, 38.68], [3.82, 8.7, 38.68], [-0.12, 1.6, 38.68], [10.3, 0.27, 36.9], [-4.66, 8.74, 36.9], [8.36, 1.56, 36.9], [-0.26, 3.93, 35.13], [3.82, 8.7, 35.14], [-0.12, 1.6, 35.14], [10.31, 0.27, 33.37], [-4.68, 8.75, 33.38], [8.38, 1.55, 33.39], [-0.27, 3.93, 31.83], [3.81, 8.63, 31.66], [-0.11, 1.66, 31.64], [-3.08, 8.81, 52.61], [6.61, 3.74, 52.92], [-2.91, 6.56, 52.93], [7.49, 5.15, 51.15], [-1.88, 3.87, 51.08], [5.58, 6.42, 51.08], [-3.08, 8.81, 49.34], [6.64, 3.82, 49.35], [-2.94, 6.48, 49.36], [7.49, 5.15, 47.57], [-1.84, 3.86, 47.57], [5.54, 6.44, 47.57], [-3.08, 8.81, 45.8], [6.63, 3.82, 45.79], [-2.93, 6.48, 45.8], [7.49, 5.15, 44.02], [-1.84, 3.86, 44.02], [5.54, 6.44, 44.02], [-3.08, 8.81, 42.24], [6.63, 3.82, 42.24], [-2.93, 6.48, 42.24], [7.49, 5.15, 40.46], [-1.84, 3.86, 40.46], [5.54, 6.44, 40.46], [-3.08, 8.81, 38.68], [6.63, 3.82, 38.68], [-2.93, 6.48, 38.68], [7.49, 5.15, 36.9], [-1.84, 3.86, 36.9], [5.54, 6.44, 36.9], [-3.08, 8.81, 35.12], [6.64, 3.82, 35.12], [-2.94, 6.48, 35.12], [7.48, 5.15, 33.33], [-1.87, 3.87, 33.39], [5.57, 6.43, 33.4], [-3.1, 8.81, 31.77], [6.6, 3.77, 31.57], [-2.92, 6.54, 31.56], [6.78, 1.49, 52.61], [-0.43, 6.18, 52.92], [1.31, 9.0, 52.93], [0.44, 7.59, 51.15], [2.35, 6.31, 51.08], [-1.47, 8.86, 51.08], [6.78, 1.49, 49.34], [-0.41, 6.26, 49.35], [1.29, 8.92, 49.36], [0.44, 7.59, 47.57], [2.38, 6.3, 47.57], [-1.5, 8.88, 47.57], [6.78, 1.49, 45.8], [-0.41, 6.26, 45.79], [1.29, 8.92, 45.8], [0.44, 7.59, 44.02], [2.38, 6.3, 44.02], [-1.5, 8.88, 44.02], [6.78, 1.49, 42.24], [-0.41, 6.26, 42.24], [1.29, 8.92, 42.24], [0.44, 7.59, 40.46], [2.38, 6.3, 40.46], [-1.5, 8.88, 40.46], [6.78, 1.49, 38.68], [-0.41, 6.26, 38.68], [1.29, 8.92, 38.68], [0.44, 7.59, 36.9], [2.38, 6.3, 36.9], [-1.5, 8.88, 36.9], [6.78, 1.49, 35.12], [-0.41, 6.27, 35.12], [1.28, 8.92, 35.12], [0.44, 7.59, 33.32], [2.36, 6.31, 33.39], [-1.49, 8.87, 33.36], [6.8, 1.5, 31.79], [-0.44, 6.2, 31.57], [1.35, 8.98, 31.56], [3.96, 6.37, 52.61], [2.39, 1.3, 52.92], [4.13, 4.12, 52.93], [3.26, 2.71, 51.15], [5.17, 1.43, 51.08], [1.35, 3.98, 51.08], [3.96, 6.37, 49.34], [2.41, 1.38, 49.35], [4.1, 4.04, 49.36], [3.26, 2.71, 47.57], [5.2, 1.42, 47.57], [1.31, 4.0, 47.57], [3.96, 6.37, 45.8], [2.41, 1.38, 45.79], [4.11, 4.04, 45.8], [3.26, 2.71, 44.02], [5.2, 1.42, 44.02], [1.31, 4.0, 44.02], [3.96, 6.37, 42.24], [2.41, 1.38, 42.24], [4.11, 4.04, 42.24], [3.26, 2.71, 40.46], [5.2, 1.42, 40.46], [1.31, 4.0, 40.46], [3.96, 6.37, 38.68], [2.41, 1.38, 38.68], [4.11, 4.04, 38.68], [3.26, 2.71, 36.9], [5.2, 1.42, 36.9], [1.31, 4.0, 36.9], [3.97, 6.37, 35.13], [2.42, 1.38, 35.12], [4.1, 4.03, 35.12], [3.26, 2.71, 33.32], [5.18, 1.42, 33.36], [1.34, 3.99, 33.39], [3.97, 6.37, 31.84], [2.36, 1.33, 31.56], [4.13, 4.1, 31.57]], "relaxed_positions_A": [[-0.0, 2.17, 7.55], [1.88, 1.09, 8.72], [1.88, 1.08, 11.16], [0.0, 2.17, 12.32], [1.88, 1.08, 15.58], [0.0, 2.17, 16.74], [0.0, 2.17, 19.17], [1.88, 1.08, 20.33], [0.0, 2.17, 23.59], [1.88, 1.08, 24.74], [1.91, 1.08, 27.17], [0.02, 2.19, 28.26], [-1.88, 5.43, 7.55], [-0.0, 4.34, 8.72], [0.0, 4.34, 11.16], [-1.88, 5.42, 12.32], [0.0, 4.34, 15.58], [-1.88, 5.42, 16.74], [-1.88, 5.42, 19.17], [0.0, 4.34, 20.33], [-1.88, 5.42, 23.59], [0.01, 4.35, 24.73], [0.02, 4.36, 27.15], [-1.87, 5.39, 28.32], [-3.76, 8.68, 7.55], [-1.88, 7.6, 8.72], [-1.88, 7.59, 11.16], [-3.76, 8.68, 12.32], [-1.88, 7.59, 15.58], [-3.76, 8.68, 16.74], [-3.76, 8.68, 19.17], [-1.88, 7.59, 20.33], [-3.76, 8.68, 23.59], [-1.89, 7.59, 24.75], [-1.91, 7.58, 27.18], [-3.77, 8.69, 28.37], [3.76, 2.17, 7.55], [5.63, 1.09, 8.72], [5.64, 1.08, 11.16], [3.76, 2.17, 12.32], [5.64, 1.08, 15.58], [3.76, 2.17, 16.74], [3.76, 2.17, 19.17], [5.64, 1.08, 20.33], [3.76, 2.17, 23.59], [5.64, 1.08, 24.74], [5.64, 1.07, 27.16], [3.79, 2.17, 28.32], [1.88, 5.43, 7.55], [3.76, 4.34, 8.72], [3.76, 4.34, 11.16], [1.88, 5.42, 12.32], [3.76, 4.34, 15.58], [1.88, 5.42, 16.74], [1.88, 5.42, 19.17], [3.76, 4.34, 20.33], [1.88, 5.42, 23.59], [3.76, 4.34, 24.75], [3.77, 4.35, 27.19], [1.88, 5.43, 28.36], [-0.0, 8.68, 7.55], [1.88, 7.6, 8.72], [1.88, 7.59, 11.16], [0.0, 8.68, 12.32], [1.88, 7.59, 15.58], [0.0, 8.68, 16.74], [0.0, 8.68, 19.17], [1.88, 7.59, 20.33], [0.0, 8.68, 23.59], [1.87, 7.59, 24.74], [1.85, 7.58, 27.17], [-0.04, 8.67, 28.32], [7.51, 2.17, 7.55], [9.39, 1.09, 8.72], [9.39, 1.08, 11.16], [7.52, 2.17, 12.32], [9.39, 1.08, 15.58], [7.52, 2.17, 16.74], [7.52, 2.17, 19.17], [9.39, 1.08, 20.33], [7.52, 2.17, 23.59], [9.39, 1.09, 24.73], [9.4, 1.1, 27.14], [7.52, 2.14, 28.35], [5.64, 5.43, 7.55], [7.51, 4.34, 8.72], [7.52, 4.34, 11.16], [5.64, 5.42, 12.32], [7.52, 4.34, 15.58], [5.64, 5.42, 16.74], [5.64, 5.42, 19.17], [7.52, 4.34, 20.33], [5.64, 5.42, 23.59], [7.51, 4.33, 24.76], [7.5, 4.32, 27.2], [5.64, 5.45, 28.35], [3.76, 8.68, 7.55], [5.63, 7.6, 8.72], [5.64, 7.59, 11.16], [3.76, 8.68, 12.32], [5.64, 7.59, 15.58], [3.76, 8.68, 16.74], [3.76, 8.68, 19.17], [5.64, 7.59, 20.33], [3.76, 8.68, 23.59], [5.64, 7.59, 24.74], [5.64, 7.59, 27.16], [3.75, 8.68, 28.26], [-0.26, 3.93, 52.69], [3.79, 8.62, 53.0], [-0.1, 1.68, 53.01], [10.3, 0.27, 51.23], [-4.7, 8.76, 51.16], [8.4, 1.55, 51.16], [-0.26, 3.93, 49.42], [3.82, 8.71, 49.43], [-0.12, 1.6, 49.44], [10.3, 0.27, 47.65], [-4.66, 8.74, 47.65], [8.36, 1.56, 47.65], [-0.27, 3.93, 45.88], [3.82, 8.7, 45.87], [-0.12, 1.6, 45.87], [10.3, 0.27, 44.1], [-4.66, 8.74, 44.09], [8.36, 1.56, 44.1], [-0.27, 3.93, 42.32], [3.82, 8.7, 42.32], [-0.12, 1.6, 42.32], [10.3, 0.27, 40.54], [-4.66, 8.74, 40.54], [8.36, 1.56, 40.54], [-0.27, 3.93, 38.76], [3.82, 8.7, 38.76], [-0.12, 1.6, 38.76], [10.3, 0.27, 36.98], [-4.66, 8.74, 36.98], [8.36, 1.56, 36.98], [-0.26, 3.93, 35.23], [3.82, 8.7, 35.21], [-0.12, 1.6, 35.21], [10.31, 0.27, 33.44], [-4.67, 8.77, 33.48], [8.37, 1.54, 33.48], [-0.27, 3.93, 31.92], [3.83, 8.64, 31.67], [-0.13, 1.65, 31.65], [-3.08, 8.81, 52.69], [6.61, 3.74, 53.0], [-2.91, 6.56, 53.01], [7.49, 5.15, 51.23], [-1.88, 3.88, 51.16], [5.58, 6.43, 51.16], [-3.08, 8.82, 49.42], [6.64, 3.83, 49.43], [-2.94, 6.48, 49.44], [7.49, 5.15, 47.65], [-1.84, 3.86, 47.65], [5.54, 6.44, 47.65], [-3.08, 8.82, 45.88], [6.63, 3.82, 45.87], [-2.93, 6.48, 45.87], [7.49, 5.15, 44.1], [-1.84, 3.86, 44.09], [5.54, 6.44, 44.1], [-3.08, 8.82, 42.32], [6.63, 3.82, 42.32], [-2.93, 6.48, 42.32], [7.49, 5.15, 40.54], [-1.84, 3.86, 40.54], [5.54, 6.44, 40.54], [-3.08, 8.82, 38.76], [6.63, 3.82, 38.76], [-2.93, 6.48, 38.76], [7.49, 5.15, 36.98], [-1.84, 3.86, 36.98], [5.54, 6.44, 36.98], [-3.08, 8.81, 35.22], [6.64, 3.82, 35.19], [-2.94, 6.48, 35.19], [7.48, 5.15, 33.4], [-1.86, 3.89, 33.48], [5.56, 6.42, 33.48], [-3.09, 8.82, 31.89], [6.61, 3.77, 31.59], [-2.92, 6.54, 31.59], [6.78, 1.49, 52.69], [-0.43, 6.18, 53.0], [1.31, 9.0, 53.01], [0.44, 7.59, 51.23], [2.35, 6.32, 51.16], [-1.47, 8.87, 51.16], [6.78, 1.49, 49.42], [-0.41, 6.27, 49.43], [1.29, 8.92, 49.44], [0.44, 7.59, 47.65], [2.38, 6.3, 47.65], [-1.5, 8.88, 47.65], [6.78, 1.49, 45.88], [-0.41, 6.26, 45.87], [1.29, 8.92, 45.87], [0.44, 7.59, 44.1], [2.38, 6.3, 44.09], [-1.5, 8.88, 44.1], [6.78, 1.49, 42.32], [-0.41, 6.26, 42.32], [1.29, 8.92, 42.32], [0.44, 7.59, 40.54], [2.38, 6.3, 40.54], [-1.5, 8.88, 40.54], [6.78, 1.49, 38.76], [-0.41, 6.26, 38.76], [1.29, 8.92, 38.76], [0.44, 7.59, 36.98], [2.38, 6.3, 36.98], [-1.5, 8.88, 36.98], [6.78, 1.49, 35.22], [-0.4, 6.27, 35.19], [1.28, 8.92, 35.19], [0.44, 7.59, 33.39], [2.37, 6.32, 33.48], [-1.49, 8.86, 33.46], [6.79, 1.49, 31.9], [-0.43, 6.21, 31.58], [1.35, 8.98, 31.59], [3.96, 6.37, 52.69], [2.39, 1.3, 53.0], [4.13, 4.12, 53.01], [3.26, 2.71, 51.23], [5.17, 1.43, 51.16], [1.35, 3.99, 51.16], [3.96, 6.37, 49.42], [2.41, 1.39, 49.43], [4.1, 4.04, 49.44], [3.26, 2.71, 47.65], [5.2, 1.42, 47.65], [1.31, 4.0, 47.65], [3.96, 6.37, 45.88], [2.41, 1.38, 45.87], [4.11, 4.04, 45.87], [3.26, 2.71, 44.1], [5.2, 1.42, 44.09], [1.31, 4.0, 44.1], [3.96, 6.37, 42.32], [2.41, 1.38, 42.32], [4.11, 4.04, 42.32], [3.26, 2.71, 40.54], [5.2, 1.42, 40.54], [1.31, 4.0, 40.54], [3.96, 6.37, 38.76], [2.41, 1.38, 38.76], [4.11, 4.04, 38.76], [3.26, 2.71, 36.98], [5.2, 1.42, 36.98], [1.31, 4.0, 36.98], [3.96, 6.37, 35.23], [2.42, 1.39, 35.19], [4.1, 4.04, 35.19], [3.26, 2.71, 33.39], [5.19, 1.44, 33.46], [1.33, 3.98, 33.48], [3.97, 6.37, 31.93], [2.35, 1.34, 31.59], [4.13, 4.1, 31.59]], "largest_force_eV_per_A": 0.03}, "notes_on_the_results": {"warnings": ["Alone, the slab of FeSe₂ has states deep in its gap, as a face that isn't fully reconstructed does. Its bare levels, the dipole and the work may therefore be far from a real surface's, and so may the line-up where the crystals hardly bond.", "The joined cell has next to no gap in r²SCAN, so the offsets depend on how the states there are filled.", "The comparison with measurements had no search of the whole zone, and took every spin–orbit shift from r²SCAN, so it doesn't test how the edges of FeSe₂ are found here."]}, "run_times": ["structure search with the learned potential PET-MAD and D3 (264 atoms): 394 s on 16 vCPUs (AMD EPYC).", "r²SCAN+rVV10 potentials and edges of a bulk crystal in our DFT code, 2 runs (6 to 8 atoms): 6 to 7 s each on 16 vCPUs (AMD EPYC, Intel Xeon).", "HSE06 band edges of a bulk crystal in our DFT code, 2 runs (6 to 8 atoms): 7 to 12 s each on 16 vCPUs (AMD EPYC).", "r²SCAN+rVV10 relaxation of a slab in our DFT code, 3 runs (108 to 264 atoms): 133 to 1,305 s each on 16 vCPUs (AMD EPYC, Intel Xeon).", "r²SCAN+rVV10 single point of a slab in our DFT code, 3 runs (108 to 264 atoms): 34 to 474 s each on 16 vCPUs (AMD EPYC).", "HSE06 band edges of GaSe, at listed points and over the zone, in our DFT code (8 atoms): 13 s on 16 vCPUs (AMD EPYC).", "HSE06 band edges of FeSe₂, at listed points and over the zone, in our DFT code (6 atoms): 11 s on 16 vCPUs (AMD EPYC)."]}